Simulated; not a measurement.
{"property": "segregation of a dopant, solute or vacancy to a planar fault", "host": "Cu", "host_structure": "fcc", "fault": "extrinsic stacking fault on (1 1 1)", "guest": "a vacancy of Cu", "series": ["Guests on sites of Cu at the extrinsic stacking fault on (1 1 1) in fcc Cu"], "definition": "A segregation energy is that of the cell with the guest at a site, less that with it at the reference, 12.4 Å from the fault's middle. A negative one means that the fault binds the guest.", "method": "r²SCAN, with plane waves and PAW, in a fixed periodic cell of 156 sites, in which the faults lie 27 Å apart and the guest 8.8 Å from its images. The learned potential PET-MAD, which knows no charge, relaxed 15 starts, with the guest or its neighbours pushed off each site. r²SCAN relaxed every atom, from each ideal site, keeping each start's symmetry. The plane waves faded out smoothly about a cutoff of 450 eV, with Gaussian smearing of 0.2 eV, and energies are taken to zero width. It was relaxed on 4×4×1 k-points, and its energy is on 7×7×2. The DFT code's search for lower electronic states ran on each final structure, on the coarser mesh, and included magnetic ones. PBEsol and RPBE repeated the main sites as single points on r²SCAN's structures, at 360 and 360 eV. The structures were scaled by 0.997 for PBEsol and 1.027 for RPBE, which brings the pure host to that functional's own volume. There is no spin–orbit coupling, and no vibration or temperature. Neighbours are listed out to 3.08 Å, or to 1.22 times the nearest one's distance if that is more.", "known_errors": "These segregation energies haven't been checked against measurements. Wider or longer cells, or denser k-meshes, moved the energies of ten substitutional solutes in nonmagnetic elemental metals by 0.005 eV (5%) on average, and at most by 0.02. Larger cells weren't tried in compounds. A search with three times the starts and no symmetry changed one of 13 cases drawn at random, none of them an interstitial, by over 0.01 eV. That was Ni in TiN, by 0.06, which can leave its site in several directions. A metal's expansion is an estimate, corrected by the finer mesh's stress and a guessed stiffness, and can differ by 0.05 Å from its relaxed structure's.", "segregation_energy_on_the_site_nearest_the_fault's_middle_eV": {"r2SCAN": -0.005, "PBEsol": 0.002, "RPBE": -0.007}, "agreement": "Every method is within 0.01 of zero.", "sites": [{"height_ang": 0.0, "segregation_energy_eV": {"r2SCAN": -0.005, "PBEsol": 0.002, "RPBE": -0.007}, "r2SCAN": {"without_the_guest": {"stacking": "cubic", "neighbours_ang": "12 Cu at 2.529", "bader_charge_e": 0.0}, "neighbours_ang": "12 Cu at 2.502", "segregation_on_the_coarser_mesh_eV": -0.028}}, {"height_ang": -2.07, "segregation_energy_eV": {"r2SCAN": 0.004, "PBEsol": 0.008, "RPBE": 0.0}, "r2SCAN": {"without_the_guest": {"stacking": "hexagonal", "neighbours_ang": "12 Cu at 2.530", "bader_charge_e": 0.0}, "neighbours_ang": "6 Cu at 2.496, 6 Cu at 2.505", "segregation_on_the_coarser_mesh_eV": -0.012}}, {"height_ang": -4.14, "segregation_energy_eV": {"r2SCAN": -0.005, "PBEsol": -0.002, "RPBE": -0.004}, "r2SCAN": {"without_the_guest": {"stacking": "cubic", "neighbours_ang": "9 Cu at 2.528, 3 Cu at 2.532", "bader_charge_e": 0.0}, "neighbours_ang": "3 Cu at 2.495, 9 Cu at 2.503", "segregation_on_the_coarser_mesh_eV": -0.005}}, {"height_ang": -10.33, "segregation_energy_eV": {"r2SCAN": -0.003}, "r2SCAN": {"without_the_guest": {"stacking": "cubic", "neighbours_ang": "12 Cu at 2.528", "bader_charge_e": 0.0}, "neighbours_ang": "6 Cu at 2.495, 6 Cu at 2.504", "segregation_on_the_coarser_mesh_eV": 0.001}}, {"height_ang": -12.39, "role": "the reference", "stands_at_eV": 0.0, "r2SCAN": {"without_the_guest": {"stacking": "cubic", "neighbours_ang": "12 Cu at 2.528", "bader_charge_e": 0.0}, "neighbours_ang": "6 Cu at 2.495, 6 Cu at 2.504"}}], "relaxation_volume_at_the_reference_from_the_cell's_pressure_r2SCAN_ang3": -3.8, "clean_fault_r2SCAN": {"energy_mJ_per_m2": 52.7, "expansion_along_the_normal_ang": 0.01, "volume_for_each_site_ang3": 11.43}, "perfect_crystal_r2SCAN": {"space_group": "Fm-3m (225)", "unstrained_cell_to_which_the_indices_refer": {"a_ang": 3.576, "b_ang": 3.576, "c_ang": 3.576, "alpha": 90.0, "beta": 90.0, "gamma": 90.0}, "bulk_modulus_at_fixed_shape_and_sites_GPa": 162}, "structures_r2SCAN": {"about": "The atoms are those nearest the guest, in Å from it, with z along the fault's normal.", "cell_ang": [[7.585, -4.379, 0.0], [0.0, 8.759, 0.0], [0.0, 0.0, 26.848]], "at_a_height_of_0.0_ang": ["Cu -1.252 -0.723 -2.042", "Cu 0.000 1.445 -2.042", "Cu -1.252 0.723 2.042", "Cu 1.252 -0.723 -2.042", "Cu 0.000 -1.445 2.042", "Cu 1.252 0.723 2.042", "Cu 1.251 2.168 0.000", "Cu 2.503 0.000 0.000", "Cu -1.251 -2.168 0.000", "Cu 1.251 -2.168 0.000", "Cu -2.503 0.000 0.000", "Cu -1.251 2.168 0.000", "Cu -2.523 -1.457 2.058", "Cu 2.523 1.457 -2.058", "Cu 2.523 -1.457 2.058", "Cu 0.000 -2.914 -2.058", "Cu 0.000 2.914 2.058", "Cu -2.523 1.457 -2.058", "Cu 0.000 0.000 -4.118", "Cu 0.000 0.000 4.118", "Cu 3.786 -0.726 -2.060", "Cu -2.522 -2.916 -2.060", "Cu 3.786 0.726 2.060", "Cu -1.264 3.642 -2.060", "Cu -2.522 2.916 2.060", "Cu -1.264 -3.642 2.060", "Cu 1.264 3.642 -2.060", "Cu 2.522 -2.916 -2.060", "Cu 1.264 -3.642 2.060", "Cu -3.786 -0.726 -2.060"], "at_the_reference": ["Cu 1.249 0.721 -2.035", "Cu 0.000 -1.443 -2.035", "Cu -1.249 0.721 -2.035", "Cu -1.249 -0.721 2.035", "Cu 1.249 -0.721 2.035", "Cu 0.000 1.443 2.035", "Cu 1.252 2.169 0.000", "Cu 2.504 0.000 0.000", "Cu -1.252 -2.169 0.000", "Cu 1.252 -2.169 0.000", "Cu -2.504 0.000 0.000", "Cu -1.252 2.169 0.000", "Cu 2.525 1.458 2.054", "Cu -2.525 -1.458 -2.054", "Cu 0.000 -2.916 2.054", "Cu 2.525 -1.458 -2.054", "Cu -2.525 1.458 2.054", "Cu 0.000 2.916 -2.054", "Cu 1.264 0.730 4.109", "Cu -1.264 -0.730 -4.109", "Cu 0.000 -1.459 4.109", "Cu 1.264 -0.730 -4.109", "Cu -1.264 0.730 4.109", "Cu 0.000 1.459 -4.109", "Cu -3.785 -0.725 2.057", "Cu 2.520 2.915 -2.057", "Cu -2.520 -2.915 2.057", "Cu 3.785 0.725 -2.057", "Cu -1.264 -3.640 -2.057", "Cu 2.520 -2.915 2.057"]}, "run_times": ["r²SCAN relaxation of the perfect crystal, in the DFT code (1 atoms): 12 s on 8 vCPUs (AMD EPYC).", "r²SCAN relaxation of a fault, with single points of it and of the perfect crystal, in the DFT code (13 atoms): 270 s on 16 vCPUs (AMD EPYC).", "a search of a guest's sites and forms on the learned potential PET-MAD (156 atoms): 48 s on 16 vCPUs (AMD EPYC).", "r²SCAN runs of the wide cell without a guest, in the DFT code, 2 runs (156 atoms): 65 to 492 s each on 16 vCPUs (AMD EPYC, Intel Xeon).", "r²SCAN relaxation and single point of a guest at one site, in the DFT code, 5 runs (155 atoms): 970 to 3,724 s each on 16 vCPUs (AMD EPYC, AMD EPYC 9755, Intel Xeon).", "PBEsol search for the perfect crystal's volume, in the DFT code (1 atoms): 4 s on 8 vCPUs (AMD EPYC).", "PBEsol single points on r²SCAN's structures, in the DFT code, 4 runs (155 atoms): 786 to 1,439 s each on 16 vCPUs (AMD EPYC 9755, Intel Xeon).", "RPBE search for the perfect crystal's volume, in the DFT code (1 atoms): 6 s on 8 vCPUs (AMD EPYC).", "RPBE single points on r²SCAN's structures, in the DFT code, 4 runs (155 atoms): 409 to 780 s each on 16 vCPUs (AMD EPYC 9755, Intel Xeon)."]}